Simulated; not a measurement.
{"formula": "Mg2Ir2Si", "space_group": "C2/c", "property": "Bader charges", "method": {"name": "r²SCAN, with Bader's analysis of the density", "program": "our DFT code", "known_error": "In our tests on over 100 crystals, our DFT code's and VASP's mean charges of an element differed by 0.01 e in the median, and by about 0.3 e at most, in perchlorates, where our DFT code's match a calculation with all the electrons."}, "notes": ["A Bader charge is not an oxidation state: in a salt it's usually smaller, and in an alloy it also counts how the atoms share the space.", "Our own script averages the atoms' charges, and gives any maximum of the density on a bond between two like atoms of a non-metal or metalloid to those atoms.", "Electrons between the atoms, as in an electride, count as an atom's unless the density has a maximum there.", "The values leave out spin–orbit coupling."], "values": {"mean_charges_e": {"Mg": 1.61, "Ir": -2.34, "Si": 1.45}, "mean_basin_volumes_Å3": {"Mg": 6.2, "Ir": 31.2, "Si": 11.0}}, "structure": {"cell": {"a": 9.549, "b": 5.253, "c": 6.98, "beta": 101.4}, "sites": [["Mg", "8f", 0.1446, 0.1342, 0.1441], ["Ir", "8f", 0.133, 0.3554, 0.5113], ["Si", "4e", 0, 0.5832, 0.25]], "relaxed_in": "r²SCAN", "starting_structure": "a guess, made by putting other elements into another crystal's structure, and relaxing or resizing it with learned potentials"}, "ground_state": {"method": "r²SCAN", "program": "our DFT code", "energy_above_hull_meV_per_atom": 0, "magnetic_order": "none"}, "run_times": {"this_property": ["Our DFT code, r²SCAN single point with Bader charges (10 atoms, 576 k-points): 27 s on 16 vCPUs (Intel Xeon)."]}}